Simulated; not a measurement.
{"formula": "NbNiP2", "space_group": "P6_3/mmc", "property": "plasma frequency and Fermi velocity", "method": {"name": "r²SCAN", "program": "The DFT code and BoltzTraP2 26.3.1", "known_error": "In our tests on 28 metals, its plasma frequencies missed the measured ones by 13% in the median and were mostly too high, most of all in the magnets Fe and FeSn, at 1.7 and 2.6 times the measured."}, "notes": ["BoltzTraP2 interpolated the bands from 980 irreducible k-points. The sums over the Fermi surface are at 300 K, without spin–orbit coupling. The plasma frequency is Drude's, unscreened. All electrons are taken to have one mean free path λ, which isn't calculated. Correlations that make electrons heavier are left out."], "values": {"plasma_frequency_eV": 4.66, "rms_fermi_velocity_1e5_m_per_s": 5.6, "resistivity_times_mean_free_path_1e-16_ohm_m2": 13.2, "lowest_plasma_frequency_eV": 3.6, "highest_plasma_frequency_eV": 6.27, "resistivity_times_mean_free_path_along_best_axis_1e-16_ohm_m2": 7.69, "resistivity_times_mean_free_path_along_worst_axis_1e-16_ohm_m2": 20.7}, "structure": {"cell": {"a": 3.376, "c": 11.372}, "sites": [["Nb", "2b", 0, 0, 0.25], ["Ni", "2a", 0, 0, 0], ["P", "4f", "1/3", "2/3", 0.1071]], "relaxed_in": "r²SCAN", "starting_structure": "a guess, made by putting other elements into another crystal's structure, and relaxing or resizing it with learned potentials"}, "ground_state": {"method": "r²SCAN", "program": "dft", "energy_above_hull_meV_per_atom": 0, "magnetic_order": "none"}, "notes_on_the_results": {"notes": ["The plasma frequency is 3.60 eV in the ab plane and 6.27 along c, with a root mean square of 4.66. On their own k-mesh, these sums have 0.37 states per eV and atom at the Fermi level.", "The resistivity times λ is 20.7 × 10⁻¹⁶ Ω m² in the ab plane and 7.69 along c, with a harmonic mean of 13.2."]}, "run_times": {"this_property": ["r²SCAN single point with band energies, 2 runs (8 atoms, 576 k-points): 14 s (bands at 72 k-points) and 17 s (bands at 160 k-points) on 4 vCPUs (AMD EPYC).", "r²SCAN single point with band energies, 5 runs (8 atoms, 576 k-points): from 7 s (bands at 375 k-points) to 14 s (bands at 980 k-points) on 16 vCPUs (AMD EPYC), summing to 47 s.", "BoltzTraP2, band interpolation and Boltzmann transport, 4 runs (8 atoms, 6 bands): from 6 s (160 irreducible k-points) to 15 s (980 irreducible k-points) on 4 vCPUs (AMD EPYC), summing to 38 s.", "Together these used 17 vCPU-minutes."]}}